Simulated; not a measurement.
{"material": "P31c Ge₃N₄(10-10) on I-42d CuGaSe₂(101)", "family": "junctions of semiconductors and insulators", "design": {"substrate": "CuGaSe2", "film": "Ge3N4", "fit": 1}, "method": "One abrupt interface between two stoichiometric slabs in vacuum, at 0 K, with the film strained to the substrate. Indices are on the axes of each space group's standard setting. Each crystal was relaxed beforehand in r²SCAN+rVV10 in VASP. The learned potential PET-MAD ranked its faces and endings, and with D3 chose the arrangement, and but for magnetic metals and some other magnets set the film's thinning and inner displacements and each slab's far face, which DFT holds as they are. r²SCAN+rVV10 in our DFT code (PAW, 480 eV, dipole correction) relaxed up to 6 Å on each side of the interface, and the same atoms of each slab alone, for up to three pairs of endings. The values are those of the pair with the highest work of separation less the cost of its two cuts, which is the potential's less what the bare slabs gain in DFT. Band edges are those of the unstrained bulk crystals in HSE06, plus any spin–orbit shift from r²SCAN in VASP, lined up by the atoms' potentials in each slab's middle, and followed to the interface along any field there.", "check_against_measurements": {"summary": "The valence offsets were compared with published measurements on 103 pairs, whatever face was measured, and the conduction offsets on 40, many of them derived from measured gaps. They were 0.91 and 0.93 eV off (root mean square). Half of the valence offsets were within 0.38 eV, but 19 missed by over 1 eV, and the worst by 3.9 eV. Sorted afterwards, those with a face that is said to be made neutral by a partly filled plane, or with a warning of a field, did no better than predicting no change, and those with a gap of over 6 eV were about 1.2 eV off. The work and the dipole are unchecked. About a fifth of the library was added after this comparison: most of its magnets, ordered alloys and semimetals, every crystal of over 24 atoms, and those with Pr, Nd or a noble gas.", "properties": {"valence offset": {"bar": "missed, with a mean error in a change of 0.92 eV, against a bar of 0.35 and 1.76 for predicting no change", "least_change_taken_as_resolved": "0.95 eV"}, "conduction offset": {"bar": "missed, with a mean error in a change of 0.70 eV, against a bar of 0.35 and 1.42 for predicting no change", "least_change_taken_as_resolved": "0.95 eV"}}}, "known_limit": "Our DFT code often warns that a k-mesh, which is shifted off Γ, lacks the crystal's symmetry. For 107 bulk crystals with that warning, the HSE06 gaps were within 0.1 eV of VASP's. Its effect on the slabs is untested.", "warnings": ["Only those faces of Ge₃N₄ that have small cells were tried, so it may have one of lower energy.", "Nothing tests how far the two crystals would react in time, or whether this interface could be grown. Other faces, endings or oxygen contents can give very different values."], "caution": "Some of these results are doubtful; see the notes after them.", "substrate": {"formula": "CuGaSe2", "space_group": "I-42d", "lattice_lengths_A": [5.594, 5.594, 11.04], "face": "(101)", "cells_in_the_ending": 1, "outer_planes_before_relaxing": "Cu, Se at 0.6 Å, Cu at 1.2 Å, Se at 1.9 Å", "on_the_relaxed_bare_face": "each element's outermost atom lies at a depth of 0.0 Å for Se, 0.6 Å for Cu and 2.1 Å for Ga", "hse06_gap_eV": 1.36, "r2scan_rvv10_gap_without_spin_orbit_coupling_eV": 0.59, "spin_orbit_coupling_included": true, "bare_ionisation_energy_eV": 5.54, "bare_electron_affinity_eV": 4.18}, "film": {"formula": "Ge3N4", "space_group": "P31c", "lattice_lengths_A": [8.207, 8.207, 5.936], "face": "(10-10)", "cells_in_the_ending": 1, "outer_planes_before_relaxing": "Ge, GeN at 0.7 Å, N₄ at 1.3 Å, Ge at 1.8 Å (the cut goes through a plane of Ge₂, and leaves it partly filled, with Ge)", "on_the_relaxed_bare_face": "each element's outermost atom lies at a depth of 0.0 Å for Ge and 0.1 Å for N", "note": "The lattice lengths are the unstrained crystal's, and the bare levels the strained film's.", "hse06_gap_eV": 3.82, "r2scan_rvv10_gap_without_spin_orbit_coupling_eV": 2.77, "spin_orbit_coupling_included": true, "bare_ionisation_energy_eV": 6.78, "bare_electron_affinity_eV": 2.95}, "fit": "2 cells of Ge₃N₄(10-10) on 3 of CuGaSe₂(101), with [1-21-3] along [1-3-1], in 103.9 Å² and 288 atoms; the film is strained by +4.3% and +2.2% in the plane and −2.1% along its normal", "values": {"valence_offset_eV": -1.26, "conduction_offset_eV": 1.2, "work_of_separation_J_per_m2": 1.02, "shortest_distance_across_A": 1.88, "interface_dipole_eV": -0.02, "alignment": "straddling (type I), with the lower conduction edge in CuGaSe₂ and the higher valence edge in CuGaSe₂"}, "standard_errors": {"valence_offset_eV": 0.36, "conduction_offset_eV": 0.36, "interface_dipole_eV": 0.3, "shortest_distance_across_A": 0.01}, "definitions": {"valence_offset_eV": "The film's valence edge less the substrate's.", "conduction_offset_eV": "The film's conduction edge less the substrate's.", "work_of_separation_J_per_m2": "The energy to part the interface into two relaxed slabs, with the film still strained.", "shortest_distance_across_A": "The shortest distance between an atom of the substrate and one of the film.", "interface_dipole_eV": "How far joining raises the film's levels against the substrate's, from where a common vacuum level puts them.", "standard_errors": "Rough allowances for tied endings, a field in a slab, charge in r²SCAN's bands or a semimetal's gap on the k-mesh. They aren't statistical, and leave out the method's own error."}, "search": ["the learned potential PET-MAD, with D3's dispersion, relaxed 64 placings of 2 pairs of endings, and has a work of separation of 1.04 J/m² for this one", "CuGaSe₂ ends, before relaxing and in one cell of its face, in Cu, Se at 0.6 Å, Cu at 1.2 Å, Se at 1.9 Å", "Ge₃N₄ ends, before relaxing and in one cell of its face, in Ge, GeN at 0.7 Å, N₄ at 1.3 Å, Ge at 1.8 Å (the cut goes through a plane of Ge₂, and leaves it partly filled, with Ge)"], "other_endings": ["in the same DFT with CuGaSe₂ ending in Se, Ga at 0.6 Å, Se at 1.3 Å, Ga at 1.9 Å, which ranks 0.00 J/m² behind: valence offset −0.54 eV, conduction offset +1.92 eV, dipole +0.57 eV and work of separation 1.02 J/m², with a bare ionisation energy of 5.66 eV for CuGaSe₂ and N–Ga nearest across (its joined cell's furthest atom, of Ga, moved 2.18 Å; less sure, for next to no gap in the joined cell, states deep in a bare slab's gap and a rearranged joined cell)", "another pair of endings ties with the first, in this ranking or in the potential's alone, so its values could have come first"], "bonding": "shortest distance across 1.88 Å (N–Cu, the film's atom first); contacts within 1.17 times their covalent radii and 0.7 Å of both atoms' shortest: N–Cu 3.9 per nm² at 1.88–2.06 Å, Ge–Se 1.0 per nm² at 2.33 Å, Ge–Cu 1.0 per nm² at 2.36 Å", "structure": {"cell_A": [[8.391, 6.188, 0.0], [-8.391, 6.188, 0.0], [0.0, 0.0, 60.48]], "symbols": "Se Ga Se Ga Se Cu Se Cu Se Ga Se Ga Se Cu Se Cu Se Ga Se Ga Se Cu Se Cu Se Ga Se Ga Se Cu Se Cu Se Ga Se Ga Se Cu Se Cu Se Ga Se Ga Se Cu Se Cu Se Ga Se Ga Se Cu Se Cu Se Ga Se Ga Se Cu Se Cu Se Ga Se Ga Se Cu Se Cu Se Ga Se Ga Se Cu Se Cu Se Ga Se Ga Se Cu Se Cu Se Ga Se Ga Se Cu Se Cu Se Ga Se Ga Se Cu Se Cu Se Ga Se Ga Se Cu Se Cu Se Ga Se Ga Se Cu Se Cu Ge Ge N N N N N Ge Ge Ge Ge N N N N N N Ge Ge Ge Ge N N N N N Ge Ge Ge Ge N N N N N Ge Ge Ge Ge N N N N N N Ge Ge Ge Ge N N N N N Ge Ge Ge Ge N N N N N Ge Ge Ge Ge N N N N N N Ge Ge Ge Ge N N N N N Ge Ge Ge Ge N N N N N Ge Ge Ge Ge N N N N N N Ge Ge Ge Ge N N N N N Ge Ge Ge Ge N N N N N Ge Ge Ge Ge N N N N N N Ge Ge Ge Ge N N N N N Ge Ge Ge Ge N N N N N Ge Ge Ge Ge N N N N N N Ge Ge Ge Ge N N N N N Ge Ge", "substrate_atoms": 120, "positions_from_the_learned_potential_A": [[-6.98, 5.31, 7.61], [-0.39, 7.03, 8.8], [-1.48, 9.1, 8.62], [-0.01, 10.85, 9.4], [1.48, 6.61, 10.17], [2.91, 8.52, 10.61], [1.4, 10.29, 11.31], [-5.63, 5.98, 11.93], [-1.4, 7.85, 12.55], [-0.0, 9.72, 13.19], [-4.22, 5.39, 13.81], [2.8, 7.25, 14.43], [1.4, 9.13, 15.08], [-5.59, 4.79, 15.68], [-1.38, 6.65, 16.31], [-0.0, 8.52, 16.93], [-4.2, 4.18, 17.53], [-0.0, 12.24, 18.18], [1.38, 7.92, 18.8], [2.8, 9.78, 19.42], [-6.99, 5.47, 20.07], [-0.0, 7.32, 20.67], [-1.38, 9.18, 21.3], [-0.0, 11.05, 21.92], [1.4, 6.71, 22.52], [2.8, 8.58, 23.17], [1.38, 10.45, 23.79], [-5.59, 6.12, 24.41], [-1.4, 7.99, 25.06], [-0.0, 9.85, 25.66], [-4.17, 5.52, 26.29], [2.73, 7.42, 26.88], [1.36, 9.28, 27.52], [-5.59, 4.93, 28.21], [-1.36, 6.77, 28.75], [-0.07, 8.69, 29.43], [-4.25, 4.37, 30.1], [-3.13, 6.41, 30.19], [1.77, 8.21, 30.89], [-2.37, 3.64, 32.65], [4.21, 5.31, 7.61], [-5.99, 7.03, 8.8], [1.31, 2.91, 8.62], [2.79, 4.66, 9.4], [-4.11, 6.61, 10.17], [-2.68, 8.52, 10.61], [4.2, 4.11, 11.31], [5.56, 5.98, 11.93], [1.39, 1.67, 12.55], [2.8, 3.53, 13.19], [6.97, 5.39, 13.81], [-2.8, 7.25, 14.43], [-4.2, 9.13, 15.08], [5.59, 4.79, 15.68], [-6.97, 6.65, 16.31], [2.8, 2.33, 16.93], [-1.4, 10.37, 17.53], [2.8, 6.06, 18.18], [-4.22, 7.92, 18.8], [-2.8, 9.78, 19.42], [4.2, 5.47, 20.07], [-5.59, 7.32, 20.67], [1.42, 2.99, 21.3], [2.8, 4.86, 21.92], [-4.2, 6.71, 22.52], [-2.8, 8.58, 23.17], [4.17, 4.26, 23.79], [5.59, 6.12, 24.41], [1.4, 1.81, 25.06], [2.8, 3.66, 25.66], [7.01, 5.52, 26.29], [-2.8, 7.38, 26.93], [-4.16, 9.28, 27.49], [5.68, 4.88, 28.22], [-6.95, 6.87, 28.73], [2.98, 2.45, 29.45], [-1.33, 10.62, 30.17], [0.33, 1.18, 30.75], [-4.12, 8.13, 31.33], [-2.8, 10.17, 31.93], [-1.38, 5.31, 7.61], [5.2, 7.03, 8.8], [4.11, 9.1, 8.62], [-2.81, 4.66, 9.4], [7.08, 6.61, 10.17], [0.11, 2.34, 10.61], [-1.4, 4.11, 11.31], [-0.03, 5.98, 11.93], [4.19, 7.85, 12.55], [-2.8, 3.53, 13.19], [1.38, 5.39, 13.81], [-0.0, 1.06, 14.43], [-1.4, 2.94, 15.08], [-0.0, 4.79, 15.68], [4.22, 6.65, 16.31], [-2.8, 2.33, 16.93], [1.4, 4.18, 17.53], [-2.8, 6.06, 18.18], [-1.42, 1.73, 18.8], [-0.0, 3.59, 19.42], [-1.4, 5.47, 20.07], [5.59, 7.32, 20.67], [4.22, 9.18, 21.3], [-2.8, 4.86, 21.92], [6.99, 6.71, 22.52], [-0.0, 2.4, 23.17], [-1.42, 4.26, 23.79], [-0.0, 6.12, 24.41], [4.2, 7.99, 25.06], [-2.8, 3.66, 25.66], [1.42, 5.52, 26.29], [-0.02, 1.2, 26.91], [-1.41, 3.06, 27.49], [0.03, 4.87, 28.18], [4.27, 6.78, 28.6], [-2.84, 2.54, 29.37], [1.36, 4.21, 30.11], [2.5, 6.21, 29.97], [-1.9, 1.73, 31.34], [-0.03, 3.38, 31.92], [1.54, 10.3, 52.87], [-5.25, 7.36, 52.28], [1.76, 2.3, 52.81], [-6.0, 5.56, 52.36], [-3.62, 7.78, 52.66], [-0.23, 10.16, 52.43], [-0.95, 7.0, 52.03], [0.15, 8.39, 51.8], [-0.75, 5.33, 51.25], [-6.03, 5.42, 50.44], [-2.65, 7.3, 51.23], [-2.45, 5.44, 50.56], [-5.25, 7.08, 50.36], [0.63, 8.55, 50.03], [0.61, 5.36, 50.0], [3.28, 3.89, 50.03], [-2.35, 8.65, 49.9], [-3.29, 4.09, 49.59], [2.38, 2.33, 49.49], [-0.79, 8.5, 48.9], [0.23, 5.38, 48.24], [-0.74, 10.06, 47.88], [-0.68, 6.96, 47.87], [-3.59, 4.45, 47.75], [2.44, 2.43, 47.67], [-6.52, 5.5, 47.35], [-5.3, 4.1, 47.09], [-2.13, 4.09, 46.66], [-6.32, 7.18, 46.52], [-1.1, 7.19, 46.08], [-2.32, 8.6, 45.83], [-1.75, 5.52, 45.51], [0.61, 7.54, 45.43], [3.51, 3.86, 45.31], [-4.94, 6.97, 45.3], [-3.93, 8.48, 44.9], [-4.98, 5.39, 44.28], [-1.8, 5.39, 43.68], [0.87, 0.98, 43.64], [-6.65, 5.51, 43.43], [-0.92, 6.96, 43.12], [-3.56, 8.49, 43.11], [-3.56, 5.39, 43.11], [-0.92, 10.06, 43.09], [1.74, 2.41, 42.8], [0.87, 10.27, 42.58], [-1.8, 8.49, 42.55], [-4.99, 8.49, 41.94], [-3.94, 5.38, 41.32], [3.45, 3.87, 40.92], [-4.88, 6.96, 40.91], [0.61, 10.63, 40.8], [-1.75, 8.61, 40.71], [-2.33, 5.5, 40.39], [-1.1, 4.1, 40.14], [2.07, 10.28, 39.7], [-2.13, 7.18, 39.56], [-5.3, 7.19, 39.13], [1.87, 2.41, 38.87], [-5.95, 5.52, 38.56], [-3.59, 7.54, 38.47], [-0.68, 10.05, 38.35], [-0.75, 6.97, 38.34], [0.24, 8.48, 37.97], [-0.8, 5.4, 37.33], [-5.99, 5.46, 36.73], [-3.31, 7.22, 36.65], [-2.44, 5.53, 36.43], [-5.12, 7.01, 36.2], [0.58, 2.32, 36.21], [0.67, 11.59, 36.2], [3.15, 3.99, 35.82], [-2.41, 8.53, 35.68], [-3.22, 4.1, 35.5], [2.31, 2.3, 35.66], [-0.7, 8.44, 34.93], [0.18, 5.34, 34.36], [-0.95, 10.14, 34.2], [-0.27, 7.08, 33.74], [-3.6, 4.53, 33.73], [2.3, 2.47, 33.83], [-6.63, 5.47, 33.44], [-5.37, 4.22, 33.77], [1.41, 1.14, 32.85], [1.54, 4.11, 52.87], [3.14, 7.36, 52.28], [1.76, 8.49, 52.81], [2.4, 5.56, 52.36], [4.77, 7.78, 52.66], [-0.23, 3.97, 52.43], [-0.95, 0.81, 52.03], [0.15, 2.2, 51.8], [-0.75, 11.52, 51.25], [2.36, 5.42, 50.44], [5.74, 7.3, 51.23], [5.94, 5.44, 50.56], [3.14, 7.08, 50.36], [0.63, 2.36, 50.03], [0.61, 11.54, 50.0], [-5.12, 3.89, 50.03], [-2.35, 2.47, 49.9], [5.1, 4.09, 49.59], [2.38, 8.52, 49.49], [-0.79, 2.31, 48.9], [0.23, 11.57, 48.24], [-0.74, 3.87, 47.88], [-0.68, 0.77, 47.87], [4.8, 4.45, 47.75], [2.44, 8.61, 47.67], [1.87, 5.5, 47.35], [3.09, 4.1, 47.09], [-2.13, 10.28, 46.66], [2.07, 7.18, 46.52], [-1.1, 1.0, 46.08], [-2.32, 2.41, 45.83], [6.64, 5.52, 45.51], [0.61, 1.35, 45.43], [-4.88, 3.86, 45.31], [3.45, 6.97, 45.3], [4.46, 8.48, 44.9], [3.41, 5.39, 44.28], [6.59, 5.39, 43.68], [0.87, 7.17, 43.64], [1.74, 5.51, 43.43], [-0.92, 0.77, 43.12], [4.83, 8.49, 43.11], [4.83, 5.39, 43.11], [-0.92, 3.87, 43.09], [1.74, 8.6, 42.8], [0.87, 4.08, 42.58], [-1.8, 2.3, 42.55], [3.4, 8.49, 41.94], [4.46, 5.38, 41.32], [-4.94, 3.87, 40.92], [3.51, 6.96, 40.91], [0.61, 4.45, 40.8], [-1.75, 2.43, 40.71], [6.06, 5.5, 40.39], [-1.1, 10.28, 40.14], [2.07, 4.09, 39.7], [6.26, 7.18, 39.56], [3.09, 7.19, 39.13], [1.87, 8.6, 38.87], [2.44, 5.52, 38.56], [4.8, 7.54, 38.47], [-0.68, 3.86, 38.35], [-0.75, 0.78, 38.34], [0.24, 2.29, 37.97], [-0.76, 11.59, 37.33], [2.36, 5.4, 36.71], [5.11, 7.15, 36.66], [6.05, 5.55, 36.32], [3.3, 6.96, 36.21], [0.65, 8.47, 36.21], [0.59, 5.43, 36.16], [-5.13, 3.98, 35.91], [-2.44, 2.4, 35.74], [-2.65, 10.35, 35.05], [2.39, 8.47, 35.73], [-0.74, 2.29, 34.9], [0.19, 11.56, 34.42], [-0.65, 3.82, 33.81], [-0.27, 0.87, 33.85], [4.76, 4.51, 33.54], [2.38, 8.65, 33.9], [1.81, 5.52, 33.45], [3.03, 4.21, 33.89], [1.46, 7.32, 33.04]], "relaxed_positions_A": [[-6.98, 5.31, 7.61], [-0.39, 7.03, 8.8], [-1.48, 9.1, 8.62], [-0.01, 10.85, 9.4], [1.48, 6.61, 10.17], [2.91, 8.52, 10.61], [1.4, 10.29, 11.31], [-5.63, 5.98, 11.93], [-1.4, 7.85, 12.55], [0.0, 9.72, 13.19], [-4.22, 5.39, 13.81], [2.8, 7.25, 14.43], [1.4, 9.13, 15.08], [-5.59, 4.79, 15.68], [-1.38, 6.65, 16.31], [0.0, 8.52, 16.93], [-4.2, 4.18, 17.53], [0.0, 12.24, 18.18], [1.38, 7.92, 18.8], [2.8, 9.78, 19.42], [-6.99, 5.47, 20.07], [0.0, 7.32, 20.67], [-1.38, 9.18, 21.3], [0.0, 11.05, 21.92], [1.4, 6.71, 22.52], [2.8, 8.58, 23.17], [1.38, 10.45, 23.79], [-5.59, 6.12, 24.41], [-1.4, 7.99, 25.06], [0.0, 9.85, 25.66], [-4.17, 5.52, 26.29], [2.75, 7.41, 26.89], [1.36, 9.26, 27.51], [-5.59, 4.9, 28.18], [-1.38, 6.75, 28.77], [-0.08, 8.66, 29.42], [-4.24, 4.36, 30.09], [-3.16, 6.42, 30.23], [1.77, 8.19, 30.89], [-2.36, 3.6, 32.67], [4.21, 5.31, 7.61], [-5.99, 7.03, 8.8], [1.31, 2.91, 8.62], [2.79, 4.66, 9.4], [-4.11, 6.61, 10.17], [-2.68, 8.52, 10.61], [4.2, 4.11, 11.31], [5.56, 5.98, 11.93], [1.39, 1.67, 12.55], [2.8, 3.53, 13.19], [6.97, 5.39, 13.81], [-2.8, 7.25, 14.43], [-4.2, 9.13, 15.08], [5.59, 4.79, 15.68], [-6.97, 6.65, 16.31], [2.8, 2.33, 16.93], [-1.4, 10.37, 17.53], [2.8, 6.06, 18.18], [-4.22, 7.92, 18.8], [-2.8, 9.78, 19.42], [4.2, 5.47, 20.07], [-5.59, 7.32, 20.67], [1.42, 2.99, 21.3], [2.8, 4.86, 21.92], [-4.2, 6.71, 22.52], [-2.8, 8.58, 23.17], [4.17, 4.26, 23.79], [5.59, 6.12, 24.41], [1.4, 1.81, 25.06], [2.8, 3.66, 25.66], [7.01, 5.52, 26.29], [-2.79, 7.38, 26.92], [-4.16, 9.27, 27.48], [5.67, 4.88, 28.21], [-6.96, 6.85, 28.71], [2.97, 2.44, 29.43], [-1.36, 10.57, 30.16], [0.39, 1.16, 30.75], [-4.17, 8.1, 31.37], [-2.82, 10.11, 31.95], [-1.38, 5.31, 7.61], [5.2, 7.03, 8.8], [4.11, 9.1, 8.62], [-2.81, 4.66, 9.4], [7.08, 6.61, 10.17], [0.11, 2.34, 10.61], [-1.4, 4.11, 11.31], [-0.03, 5.98, 11.93], [4.19, 7.85, 12.55], [-2.8, 3.53, 13.19], [1.38, 5.39, 13.81], [0.0, 1.06, 14.43], [-1.4, 2.94, 15.08], [0.0, 4.79, 15.68], [4.22, 6.65, 16.31], [-2.8, 2.33, 16.93], [1.4, 4.18, 17.53], [-2.8, 6.06, 18.18], [-1.42, 1.73, 18.8], [0.0, 3.59, 19.42], [-1.4, 5.47, 20.07], [5.59, 7.32, 20.67], [4.22, 9.18, 21.3], [-2.8, 4.86, 21.92], [6.99, 6.71, 22.52], [0.0, 2.4, 23.17], [-1.42, 4.26, 23.79], [0.0, 6.12, 24.41], [4.2, 7.99, 25.06], [-2.8, 3.66, 25.66], [1.42, 5.52, 26.29], [-0.01, 1.2, 26.89], [-1.39, 3.06, 27.47], [0.03, 4.87, 28.17], [4.29, 6.79, 28.62], [-2.8, 2.56, 29.36], [1.36, 4.2, 30.12], [2.53, 6.18, 29.98], [-1.84, 1.74, 31.35], [0.01, 3.34, 31.95], [1.53, 10.31, 52.89], [-5.26, 7.37, 52.3], [1.75, 2.31, 52.82], [-6.0, 5.57, 52.38], [-3.63, 7.79, 52.67], [-0.23, 10.17, 52.45], [-0.95, 7.01, 52.05], [0.14, 8.39, 51.81], [-0.75, 5.34, 51.27], [-6.04, 5.43, 50.45], [-2.66, 7.3, 51.25], [-2.46, 5.45, 50.58], [-5.26, 7.09, 50.37], [0.62, 8.55, 50.05], [0.6, 5.36, 50.02], [3.27, 3.89, 50.05], [-2.36, 8.66, 49.92], [-3.3, 4.09, 49.61], [2.37, 2.34, 49.51], [-0.8, 8.51, 48.91], [0.22, 5.39, 48.26], [-0.75, 10.06, 47.9], [-0.69, 6.96, 47.89], [-3.6, 4.45, 47.77], [2.44, 2.43, 47.68], [-6.53, 5.51, 47.37], [-5.31, 4.1, 47.11], [-2.14, 4.1, 46.68], [-6.33, 7.19, 46.54], [-1.11, 7.2, 46.1], [-2.33, 8.61, 45.85], [-1.76, 5.53, 45.53], [0.6, 7.55, 45.45], [3.5, 3.87, 45.33], [-4.95, 6.97, 45.32], [-3.94, 8.48, 44.92], [-4.99, 5.4, 44.3], [-1.81, 5.4, 43.69], [0.86, 0.99, 43.66], [-6.66, 5.52, 43.45], [-0.93, 6.97, 43.14], [-3.57, 8.49, 43.13], [-3.57, 5.4, 43.13], [-0.92, 10.06, 43.11], [1.73, 2.42, 42.81], [0.86, 10.27, 42.6], [-1.81, 8.49, 42.56], [-5.0, 8.49, 41.96], [-3.94, 5.39, 41.34], [3.44, 3.88, 40.94], [-4.89, 6.96, 40.93], [0.6, 10.64, 40.81], [-1.76, 8.62, 40.72], [-2.33, 5.51, 40.41], [-1.11, 4.1, 40.15], [2.06, 10.29, 39.72], [-2.13, 7.19, 39.58], [-5.3, 7.2, 39.14], [1.86, 2.42, 38.89], [-5.96, 5.53, 38.57], [-3.59, 7.55, 38.49], [-0.69, 10.05, 38.37], [-0.75, 6.97, 38.36], [0.24, 8.48, 37.99], [-0.8, 5.41, 37.35], [-5.99, 5.46, 36.75], [-3.31, 7.23, 36.67], [-2.43, 5.54, 36.43], [-5.12, 7.01, 36.22], [0.58, 2.31, 36.22], [0.67, 11.57, 36.21], [3.16, 4.0, 35.84], [-2.41, 8.54, 35.71], [-3.22, 4.11, 35.51], [2.32, 2.31, 35.68], [-0.71, 8.44, 34.94], [0.16, 5.35, 34.37], [-0.96, 10.14, 34.22], [-0.28, 7.09, 33.76], [-3.6, 4.52, 33.75], [2.32, 2.48, 33.85], [-6.63, 5.47, 33.43], [-5.37, 4.22, 33.76], [1.43, 1.15, 32.87], [1.53, 4.12, 52.89], [3.13, 7.37, 52.3], [1.75, 8.5, 52.82], [2.39, 5.57, 52.38], [4.76, 7.79, 52.67], [-0.23, 3.98, 52.45], [-0.95, 0.82, 52.05], [0.14, 2.2, 51.81], [-0.75, 11.53, 51.27], [2.36, 5.43, 50.45], [5.73, 7.3, 51.25], [5.93, 5.45, 50.58], [3.14, 7.09, 50.37], [0.62, 2.37, 50.05], [0.6, 11.55, 50.02], [-5.12, 3.89, 50.05], [-2.36, 2.47, 49.92], [5.09, 4.09, 49.61], [2.37, 8.53, 49.51], [-0.8, 2.32, 48.91], [0.22, 11.58, 48.26], [-0.75, 3.88, 47.9], [-0.69, 0.77, 47.89], [4.8, 4.45, 47.77], [2.44, 8.62, 47.68], [1.86, 5.51, 47.37], [3.09, 4.1, 47.11], [-2.14, 10.29, 46.68], [2.06, 7.19, 46.54], [-1.11, 1.01, 46.1], [-2.33, 2.42, 45.85], [6.63, 5.53, 45.53], [0.6, 1.36, 45.45], [-4.89, 3.87, 45.33], [3.44, 6.97, 45.32], [4.45, 8.48, 44.92], [3.4, 5.4, 44.3], [6.58, 5.4, 43.69], [0.86, 7.18, 43.66], [1.73, 5.52, 43.45], [-0.93, 0.78, 43.14], [4.83, 8.49, 43.13], [4.83, 5.4, 43.13], [-0.92, 3.87, 43.11], [1.73, 8.61, 42.81], [0.86, 4.09, 42.6], [-1.81, 2.31, 42.56], [3.39, 8.49, 41.96], [4.45, 5.39, 41.34], [-4.95, 3.88, 40.94], [3.51, 6.96, 40.93], [0.6, 4.45, 40.81], [-1.76, 2.43, 40.72], [6.06, 5.51, 40.41], [-1.11, 10.29, 40.15], [2.06, 4.1, 39.72], [6.26, 7.19, 39.58], [3.09, 7.2, 39.14], [1.86, 8.61, 38.89], [2.44, 5.53, 38.57], [4.8, 7.55, 38.49], [-0.69, 3.87, 38.37], [-0.75, 0.78, 38.36], [0.23, 2.3, 37.98], [-0.75, 11.6, 37.34], [2.36, 5.41, 36.72], [5.11, 7.16, 36.68], [6.06, 5.57, 36.33], [3.3, 6.97, 36.23], [0.64, 8.46, 36.23], [0.59, 5.42, 36.17], [-5.13, 3.99, 35.93], [-2.44, 2.4, 35.76], [-2.66, 10.36, 35.07], [2.39, 8.48, 35.74], [-0.74, 2.29, 34.92], [0.19, 11.55, 34.42], [-0.66, 3.81, 33.82], [-0.25, 0.87, 33.87], [4.76, 4.52, 33.55], [2.34, 8.67, 33.92], [1.8, 5.54, 33.47], [3.03, 4.24, 33.91], [1.44, 7.33, 33.04]], "largest_force_eV_per_A": 0.02}, "notes_on_the_results": {"warnings": ["Alone, the slab of Ge₃N₄ has states deep in its gap, as a face that isn't fully reconstructed does. Its bare levels, the dipole and the work may therefore be far from a real surface's, and so may the line-up where the crystals hardly bond.", "The joined cell has rearranged, moving an atom of Cu in CuGaSe₂ by 3.3 Å, and another search could end elsewhere.", "The crystals have begun to react or mix, and the values include that. These atoms have lost at least half of their shortest bonds to their own crystal, and are bonded to the other: 1 Cu of CuGaSe₂ (from Se to N)."]}, "run_times": ["structure search with the learned potential PET-MAD and D3 (288 atoms): 1,200 s on 16 vCPUs (AMD EPYC).", "r²SCAN+rVV10 potentials and edges of a bulk crystal in our DFT code, 2 runs (8 to 28 atoms): 7 to 26 s each on 16 vCPUs (AMD EPYC).", "HSE06 band edges of a bulk crystal in our DFT code (8 atoms): 14 s on 16 vCPUs (AMD EPYC).", "HSE06 band edges of a bulk crystal in our DFT code (28 atoms): 16 s on 60 vCPUs (AMD EPYC).", "r²SCAN+rVV10 relaxation of a slab in our DFT code, 5 runs (120 to 288 atoms): 173 to 1,941 s each on 16 vCPUs (AMD EPYC, Intel Xeon).", "r²SCAN+rVV10 single point of a slab in our DFT code, 5 runs (120 to 288 atoms): 65 to 884 s each on 16 vCPUs (AMD EPYC, Intel Xeon)."]}